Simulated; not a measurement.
{"formula": "Nb6SbTe", "space_group": "Pm-3", "property": "plasma frequency and Fermi velocity", "method": {"name": "r²SCAN", "program": "The DFT code and BoltzTraP2 26.3.1", "known_error": "In our tests on 28 metals, its plasma frequencies missed the measured ones by 13% in the median and were mostly too high, most of all in the magnets Fe and FeSn, at 1.7 and 2.6 times the measured."}, "notes": ["BoltzTraP2 interpolated the bands from 589 irreducible k-points. The sums over the Fermi surface are at 300 K, without spin–orbit coupling. The plasma frequency is Drude's, unscreened. All electrons are taken to have one mean free path λ, which isn't calculated. Correlations that make electrons heavier are left out."], "structure": {"cell": {"a": 5.272}, "sites": [["Nb", "6f", 0.2501, 0, 0.5], ["Sb", "1a", 0, 0, 0], ["Te", "1b", 0.5, 0.5, 0.5]], "relaxed_in": "r²SCAN", "starting_structure": "a guess, made by putting other elements into another crystal's structure, and relaxing or resizing it with learned potentials"}, "values": {"plasma_frequency_eV": 3.48, "rms_fermi_velocity_1e5_m_per_s": 4.52, "resistivity_times_mean_free_path_1e-16_ohm_m2": 18.9}, "ground_state": {"method": "r²SCAN", "program": "dft", "energy_above_hull_meV_per_atom": 1, "magnetic_order": "none"}, "notes_on_the_results": {"notes": ["On their own k-mesh, these sums have 0.42 states per eV and atom at the Fermi level."]}, "run_times": {"this_property": ["r²SCAN single point with band energies, 2 runs (8 atoms, 432 k-points): 14 s (bands at 38 k-points) and 17 s (bands at 90 k-points) on 4 vCPUs (AMD EPYC).", "r²SCAN single point with band energies, 5 runs (8 atoms, 432 k-points): from 8 s (bands at 320 k-points) to 19 s (bands at 589 k-points) on 16 vCPUs (AMD EPYC), summing to 58 s.", "BoltzTraP2, band interpolation and Boltzmann transport, 4 runs (8 atoms): from 4 s (7 bands, 38 irreducible k-points) to 6 s (8 bands, 589 irreducible k-points) on 4 vCPUs (Intel Xeon), summing to 18 s.", "Together these used 19 vCPU-minutes."]}}